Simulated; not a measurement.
{"property": "how strain changes a point defect's energies", "host": "wurtzite ZnO", "formula": "ZnO", "defect": "In on a site of Zn paired with a vacancy of O", "symbol": "In_Zn–v_O", "method": "Plane-wave PAW DFT, in a supercell of 140 sites with one k-point away from Γ, Gaussian smearing of 0.01 eV and no symmetry, at 0 K and without vibrations, dispersion or spin–orbit coupling. Each charge starts from its own lowest site, structure and spin, which a search of many sites, rebonded shapes and random moves had found in r²SCAN and HSE06, without strain and with an older build. HSE06 relaxed the atoms to 0.005 eV/Å without strain, and to 0.01 at each strain of the series. DD-r²SCAN and r²SCAN each moved the atoms again, without strain. Each method has its own lattice and elastic constants, and its cutoff's middle is 510 eV in HSE06, 570 eV in DD-r²SCAN and 570 eV in r²SCAN. DD-r²SCAN is a dielectric-dependent global hybrid on r²SCAN, whose 23.1% of exact exchange is the inverse of r²SCAN's optical permittivity. Each relaxed cell was searched for lower electronic states. A strained one starts from the unstrained structure and magnetic order, so another form may come lower under strain. Dipoles come from the stress less the perfect supercell's, averaged over the defect's own symmetry. Charged formation energies have Kumagai and Oba's correction, with r²SCAN's static permittivity and its slope in the strain. Their dipoles take the band edge's own slope, in place of the program's estimated offset.", "known_error": "Against measurements, and as a share of their mean size, HSE06 missed the volumes of 12 dopants in Si, Ge, GaAs and diamond by 20% on average, the pressure shifts of 16 levels in Si, Ge, GaAs and InP by 19%, and the traceless dipoles of 6 defects in Si and diamond by 26%, with every clear sign right. Most of those levels' shifts are largely the band's own. No other host was checked, and so no oxide or nitride.", "definitions": "Strain and stress are positive in tension. The conventional cell's a lies along x and its b in the plane of x and y, and tensors are listed as xx, yy, zz, yz, xz and xy. The elastic dipole is minus the formation energy's slope in the strain, with the atoms' chemical potentials fixed. The relaxation volume is that energy's slope in the pressure, where 1 Å³ is 6.24 meV/GPa. It's the crystal's change of volume at a fixed number of sites. An atom's listed neighbours are only its nearest, and may leave out bonds that are over about a tenth longer. So these volumes and the series leave out the new site that a vacancy's atom may take elsewhere, which its formation volume and enthalpy would include. A charged defect's values depend on where its electrons go, and have the Fermi level tied to the valence band's top unless they name the conduction band. Where a strain splits either edge, dipoles and slopes take its mean, while the series takes the highest valence state and the lowest conduction one. Under biaxial strain the crystal is a film on the named plane with a free face, and under uniaxial stress a bar along the named direction with free sides, both by linear elasticity. Slopes are for the printed orientation under each equivalent plane or direction. The series takes at each sign the one that lowers the energy most, as if the defect could turn. Each charge is oriented and turned by itself, so the difference of two charges' printed slopes needn't be a level's. The values hold only for the printed form and its copies under the host's symmetry. Any form on an unlike site or along an unlike bond (basal instead of along c, or the reverse) wasn't strained, though it can lie close in energy and have slopes of the other sign.", "notes": ["At the charge +3: In the search this pair lay above its separated parts at every Fermi level, so it isn't bound, and would last only while they can't move."], "host_crystal": {"space_group": "P6_3mc", "a_b_c_Å": {"HSE06": [3.249, 3.249, 5.221], "DD-r²SCAN": [3.226, 3.226, 5.176], "r²SCAN": [3.236, 3.236, 5.211]}, "volume_per_atom_Å3": {"HSE06": 11.94, "DD-r²SCAN": 11.66, "r²SCAN": 11.81}, "bulk_modulus_GPa": {"HSE06": 145, "DD-r²SCAN": 158, "r²SCAN": 150}, "elastic_constants_in_HSE06_GPa": {"C11": 213, "C12": 121, "C13": 105, "C33": 219, "C44": 43, "C66": 46}, "band_gap_eV": {"HSE06": 2.52, "DD-r²SCAN": 3.41, "r²SCAN": 1.26}, "gap_under_pressure_meV_per_GPa": {"HSE06": 16.1, "DD-r²SCAN": 15.4, "r²SCAN": 10.3}, "dipole_to_add_per_unit_charge_for_the_conduction_band_in_HSE06_eV": [1.6, 1.6, 3.6, 0.0, 0.0, 0.0]}, "states": [{"charge": 3, "net_spin_μB": 0, "structure_in_HSE06": {"point_group_within_0.1_Å": "3m", "in_words": "One In has 3 O at 2.01 Å, 1 O at 2.24 Å and 3 Zn at 2.90 to 2.91 Å, and lies 0.72 Å from a site of Zn, which in the perfect crystal has 4 neighbours at a mean 1.98 Å. A site of O, which in the perfect crystal has 4 neighbours at a mean 1.98 Å, is empty, with 3 Zn at 2.46 to 2.48 Å and 1 In at 2.71 Å from its middle. The host's other largest moves are Zn by 0.50 Å, Zn by 0.48 Å and Zn by 0.48 Å.", "nearest_atoms_Å": ["In 0.00 0.00 -1.35", "O 0.00 2.01 -1.29", "O 1.74 -1.01 -1.30", "O -1.74 -1.01 -1.29", "O 0.00 0.00 -3.59", "Zn 2.02 -1.18 2.13", "Zn -2.02 -1.18 2.13", "Zn 0.00 2.35 2.15", "Zn 0.00 2.05 -3.41", "Zn 1.78 -1.03 -3.41", "Zn -1.78 -1.03 -3.41"]}, "Bader_charges_and_volumes_in_HSE06": "In +1.83 e and 16.5 Å³; the perfect host's O -1.31 e and 13.4 Å³; the perfect host's Zn +1.31 e and 10.4 Å³", "elastic_dipole_eV": {"HSE06": [26.5, 26.5, 18.5, 0.0, 0.0, 0.0], "DD-r²SCAN": [27.7, 27.7, 19.5, 0.0, 0.0, 0.0], "r²SCAN": [27.3, 27.3, 19.8, 0.0, 0.0, 0.0]}, "relaxation_volume_Å3": {"HSE06": 26.1, "DD-r²SCAN": 25.1, "r²SCAN": 26.4}, "relaxation_volume_with_the_Fermi_level_at_the_conduction_band_Å3": {"HSE06": 33.9, "DD-r²SCAN": 32.5, "r²SCAN": 31.3}, "slopes_of_the_formation_energy": {"meV_per_%_of_biaxial_strain": {"(0 0 1)": {"HSE06": -353, "DD-r²SCAN": -353, "r²SCAN": -345}}, "meV_per_%_of_strain_under_uniaxial_stress": {"[1 0 0], [1 1 0], [0 1 0]": {"HSE06": -99, "DD-r²SCAN": -97, "r²SCAN": -91}}}}, {"charge": 1, "net_spin_μB": 0, "structure_in_HSE06": {"point_group_within_0.1_Å": "m", "in_words": "One In has 3 O at 2.13 to 2.14 Å, and lies 0.41 Å from a site of Zn, which in the perfect crystal has 4 neighbours at a mean 1.98 Å. A site of O, which in the perfect crystal has 4 neighbours at a mean 1.98 Å, is empty, with 1 In at 1.56 Å and 3 Zn at 2.03 to 2.13 Å from its middle.", "nearest_atoms_Å": ["In 0.64 -0.37 0.24", "Zn -0.64 2.30 0.41", "Zn -2.31 -0.60 0.41", "O 0.96 -2.42 -0.25", "Zn -0.65 0.37 -2.37", "O 2.57 0.38 -0.25", "O 0.95 -0.55 2.35"]}, "Bader_charges_and_volumes_in_HSE06": "In +1.07 e and 19.2 Å³", "elastic_dipole_eV": {"HSE06": [2.9, 3.3, 2.7, 0.2, -0.4, 0.3], "DD-r²SCAN": [2.8, 3.1, 2.5, 0.2, -0.3, 0.3], "r²SCAN": [2.6, 2.9, 2.3, 0.2, -0.3, 0.2]}, "relaxation_volume_Å3": {"HSE06": 3.3, "DD-r²SCAN": 2.8, "r²SCAN": 2.8}, "relaxation_volume_with_the_Fermi_level_at_the_conduction_band_Å3": {"HSE06": 5.9, "DD-r²SCAN": 5.3, "r²SCAN": 4.4}, "slopes_of_the_formation_energy": {"meV_per_%_of_biaxial_strain": {"(0 0 1)": {"HSE06": -37, "DD-r²SCAN": -34, "r²SCAN": -32}}, "meV_per_%_of_strain_under_uniaxial_stress": {"[1 0 0], [0 1 0]": {"HSE06": -8, "DD-r²SCAN": -7, "r²SCAN": -6}, "[1 1 0]": {"HSE06": -16, "DD-r²SCAN": -14, "r²SCAN": -12}}}}], "levels": [{"transition": "(+3/+1)", "notes": ["These charges' lowest forms are different centres, on unlike sites, along unlike axes or with their parts exchanged. So this level and its shifts hold only if the defect can move from one to the other.", "In r²SCAN it lies outside the gap."], "above_the_valence_band_eV": {"HSE06": 0.81, "DD-r²SCAN": 1.09, "r²SCAN": -0.18}, "growth_of_its_distance_from_the_valence_band_meV_per_GPa": {"HSE06": -71, "DD-r²SCAN": -69, "r²SCAN": -74}, "growth_of_its_distance_from_the_conduction_band_meV_per_GPa": {"HSE06": 87, "DD-r²SCAN": 85, "r²SCAN": 84}}], "agreement_of_the_methods": "Each of the defect's volumes and slopes has 3 methods. Of the 10 that aren't close to zero, they agree on every sign, and their range is a median 8% of the largest size. They agree on the order of the charges' volumes.", "series_in_HSE06": {"hydrostatic_pressure": {"volume_change_%": [-1.5, 0.0, 1.5], "pressure_GPa": [2.25, 0.0, -2.1], "band_gap_eV": [2.559, 2.524, 2.489], "charge_+3": {"change_in_formation_energy_meV": [351, 0, -353], "the_same_at_the_conduction_band_meV": [456, 0, -458], "mean_distance_from_In_to_its_4_nearest_O_Å": [2.064, 2.068, 2.071], "mean_distance_from_an_empty_site_of_O_to_its_neighbours_Å": [2.499, 2.529, 2.557]}, "charge_+1": {"change_in_formation_energy_meV": [38, 0, -52], "the_same_at_the_conduction_band_meV": [73, 0, -87], "mean_distance_from_In_to_its_3_nearest_O_Å": [2.118, 2.131, 2.144], "mean_distance_from_an_empty_site_of_O_to_its_neighbours_Å": [1.899, 1.938, 1.978]}, "(+3/+1)_between_different_centres_above_the_valence_band_eV": [0.653, 0.809, 0.96]}, "biaxial_strain_on_(0 0 1)": {"strain_%": [-2.0, -1.0, 0.0, 1.0, 2.0], "stress_GPa": [-4.88, -2.39, 0.0, 2.27, 4.43], "volume_change_per_unit_strain": 1.04, "band_gap_eV": [2.508, 2.519, 2.524, 2.523, 2.516], "rise_of_the_valence_top_beyond_its_mean_slope_meV": [2, 1, 0, 1, 3], "charge_+3": {"change_in_formation_energy_meV": [659, 338, 0, -355, -722], "the_same_at_the_conduction_band_meV": [610, 323, 0, -358, -746], "mean_distance_from_In_to_its_4_nearest_O_Å": [2.066, 2.066, 2.068, 2.07, 2.072], "mean_distance_from_an_empty_site_of_O_to_its_neighbours_Å": [2.492, 2.51, 2.529, 2.548, 2.566]}, "charge_+1": {"change_in_formation_energy_meV": [56, 32, 0, -43, -98], "the_same_at_the_conduction_band_meV": [40, 27, 0, -44, -107], "mean_distance_from_In_to_its_3_nearest_O_Å": [2.114, 2.121, 2.131, 2.141, 2.149], "mean_distance_from_an_empty_site_of_O_to_its_neighbours_Å": [1.899, 1.916, 1.938, 1.964, 1.989]}, "(+3/+1)_between_different_centres_above_the_valence_band_eV": [0.508, 0.656, 0.809, 0.965, 1.12]}, "uniaxial_stress_along_[1 0 0]_unless_another_is_named": {"strain_%": [-1.0, 0.0, 1.0], "stress_GPa": [-1.33, 0.0, 1.3], "volume_change_per_unit_strain": 0.29, "band_gap_eV": [2.506, 2.524, 2.507], "rise_of_the_valence_top_beyond_its_mean_slope_meV": [17, 0, 16], "charge_+3": {"change_in_formation_energy_meV": [143, 0, -52], "the_same_at_the_conduction_band_meV": [88, 0, -103], "mean_distance_from_In_to_its_4_nearest_O_Å": [2.067, 2.068, 2.068], "mean_distance_from_an_empty_site_of_O_to_its_neighbours_Å": [2.524, 2.529, 2.534]}, "charge_+1": {"direction": ["[1 0 0]", null, "[1 1 0]"], "change_in_formation_energy_meV": [25, 0, -2], "the_same_at_the_conduction_band_meV": [6, 0, -19], "mean_distance_from_In_to_its_3_nearest_O_Å": [2.128, 2.131, 2.134], "mean_distance_from_an_empty_site_of_O_to_its_neighbours_Å": [1.934, 1.938, 1.948]}, "(+3/+1)_between_different_centres_above_the_valence_band_eV": [0.75, 0.809, 0.834]}}, "run_times": ["HSE06 relaxation and search for lower states of the perfect supercell, in the DFT code (140 atoms): 24 s on one H200.", "HSE06 relaxation and search for lower states, in the DFT code, 2 runs (139 atoms): 27 to 38 s each on one H100.", "HSE06 relaxations and searches for lower states under strain of the perfect supercell, in the DFT code (140 atoms): 40 s on one H100.", "HSE06 relaxations and searches for lower states under strain of the perfect supercell, in the DFT code, 3 runs (140 atoms): 40 to 72 s each on one H200.", "HSE06 relaxations and searches for lower states under strain, in the DFT code, 2 runs (139 atoms): 153 to 156 s each on one H100.", "DD-r²SCAN relaxation and search for lower states of the perfect supercell, in the DFT code (140 atoms): 31 s on one H200.", "DD-r²SCAN relaxation and search for lower states, in the DFT code, 2 runs (139 atoms): 37 to 45 s each on one H100.", "r²SCAN relaxation and search for lower states of the perfect supercell, in the DFT code (140 atoms): 112 s on 8 vCPUs (AMD EPYC).", "r²SCAN relaxation and search for lower states, in the DFT code, 2 runs (139 atoms): 170 to 174 s each on 8 vCPUs (AMD EPYC 9755)."]}